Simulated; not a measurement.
{"property": "segregation of a dopant, solute or vacancy to a planar fault", "host": "Al", "host_structure": "fcc", "fault": "top of the slip by 1/6[1 1 -2] on (1 1 1)", "guest": "Pb on a site of Al", "series": ["Guests on sites of Al at the top of the slip by 1/6[1 1 -2] on (1 1 1) in fcc Al"], "definition": "A segregation energy is that of the cell with the guest at a site, less that with it at the reference, 10.4 Å from the fault's middle. A negative one means that the fault binds the guest. The crystal has slipped by 0.62 of the vector, where its energy is highest, so a negative one lowers the barrier to slip.", "method": "r²SCAN, with plane waves and PAW, in a fixed periodic cell of 120 sites, in which the faults lie 23 Å apart and the guest 9.8 Å from its images. The learned potential PET-MAD, which knows no charge, relaxed 15 starts, with the guest or its neighbours pushed off each site. r²SCAN relaxed every atom, from each ideal site, keeping each start's symmetry, with each atomic plane's centre held sideways. The plane waves faded out smoothly about a cutoff of 330 eV, with Gaussian smearing of 0.2 eV, and energies are taken to zero width. It was relaxed on 4×4×2 k-points, and its energy is on 10×10×3. The DFT code's search for lower electronic states ran on each final structure, on the coarser mesh, and included magnetic ones. PBEsol and RPBE repeated the main sites as single points on r²SCAN's structures, at 300 and 300 eV. The structures were scaled by 1.005 for PBEsol and 1.018 for RPBE, which brings the pure host to that functional's own volume. There is no spin–orbit coupling, and no vibration or temperature. Neighbours are listed out to 3.45 Å, or to 1.22 times the nearest one's distance if that is more.", "known_errors": "These segregation energies haven't been checked against measurements. Wider or longer cells, or denser k-meshes, moved the energies of ten substitutional solutes in nonmagnetic elemental metals by 0.005 eV (5%) on average, and at most by 0.02. Larger cells weren't tried in compounds. A search with three times the starts and no symmetry changed one of 13 cases drawn at random, none of them an interstitial, by over 0.01 eV. That was Ni in TiN, by 0.06, which can leave its site in several directions. A metal's expansion is an estimate, corrected by the finer mesh's stress and a guessed stiffness, and can differ by 0.05 Å from its relaxed structure's.", "segregation_energy_on_the_site_nearest_the_fault's_middle_eV": {"r2SCAN": -0.219, "PBEsol": -0.203, "RPBE": -0.21}, "agreement": "The methods agree on the sign. They span 0.016, or 8% of their mean size.", "sites": [{"height_ang": -1.19, "segregation_energy_eV": {"r2SCAN": -0.219, "PBEsol": -0.203, "RPBE": -0.21}, "r2SCAN": {"without_the_guest": {"neighbours_ang": "2 Al at 2.783, 6 Al at 2.825, 3 Al at 2.832, 1 Al at 3.283"}, "neighbours_ang": "2 Al at 2.915, 2 Al at 2.920, 2 Al at 2.934, 2 Al at 2.949, 2 Al at 2.980, 1 Al at 2.990, 1 Al at 3.308, 1 Al at 3.532", "move_off_the_site_ang": 0.04, "segregation_on_the_coarser_mesh_eV": -0.209}}, {"height_ang": -3.51, "segregation_energy_eV": {"r2SCAN": -0.024, "PBEsol": -0.023, "RPBE": -0.027}, "r2SCAN": {"without_the_guest": {"neighbours_ang": "9 Al at 2.824, 3 Al at 2.832"}, "neighbours_ang": "4 Al at 2.928, 2 Al at 2.932, 3 Al at 2.962, 2 Al at 2.976, 1 Al at 2.982", "move_off_the_site_ang": 0.0, "segregation_on_the_coarser_mesh_eV": -0.022}}, {"height_ang": -5.82, "segregation_energy_eV": {"r2SCAN": -0.018}, "r2SCAN": {"without_the_guest": {"neighbours_ang": "12 Al at 2.825"}, "neighbours_ang": "6 Al at 2.929, 6 Al at 2.960", "move_off_the_site_ang": 0.0, "segregation_on_the_coarser_mesh_eV": -0.023}}, {"height_ang": -8.12, "segregation_energy_eV": {"r2SCAN": 0.0}, "r2SCAN": {"without_the_guest": {"neighbours_ang": "12 Al at 2.826"}, "neighbours_ang": "6 Al at 2.929, 6 Al at 2.957", "move_off_the_site_ang": 0.0, "segregation_on_the_coarser_mesh_eV": -0.002}}, {"height_ang": -10.43, "role": "the reference", "stands_at_eV": 0.0, "r2SCAN": {"without_the_guest": {"neighbours_ang": "12 Al at 2.826"}, "neighbours_ang": "6 Al at 2.930, 5 Al at 2.956, 1 Al at 2.959", "move_off_the_site_ang": 0.0}}], "change_in_the_fault's_energy_for_each_percent_of_those_sites_mJ_per_m2": {"about": "It's an estimate for dilute guests spread at random, with no segregation. One part sums the energies on the 6 atomic planes of Al nearest the fault, and is uncertain by about 0.7, from the reference alone. The other is from the fault's own stress, as each per cent changes the lattice by +0.346%, taken as alike along all axes.", "r2SCAN": -12.3, "its_parts": {"from_the_sites": -12.1, "from_the_lattice": -0.2}}, "relaxation_volume_at_the_reference_from_the_cell's_pressure_r2SCAN_ang3": 16.6, "clean_fault_r2SCAN": {"energy_mJ_per_m2": 218, "expansion_along_the_normal_ang": 0.09, "volume_for_each_site_ang3": 16.02}, "perfect_crystal_r2SCAN": {"space_group": "Fm-3m (225)", "unstrained_cell_to_which_the_indices_refer": {"a_ang": 3.995, "b_ang": 3.995, "c_ang": 3.995, "alpha": 90.0, "beta": 90.0, "gamma": 90.0}, "bulk_modulus_at_fixed_shape_and_sites_GPa": 92}, "structures_r2SCAN": {"about": "The atoms are those nearest the guest, in Å from it, with z along the fault's normal.", "cell_ang": [[8.475, -4.893, 0.0], [0.0, 9.786, 0.0], [-0.537, 1.321, 23.177]], "at_a_height_of_-1.19_ang": ["Pb 0.000 0.000 0.000", "Al -0.575 1.366 2.510", "Al 0.896 -1.180 2.510", "Al 1.459 -2.529 -0.020", "Al -1.460 2.529 -0.020", "Al 1.461 2.543 -0.055", "Al 2.933 -0.007 -0.055", "Al -1.503 -2.536 -0.038", "Al -2.948 -0.033 -0.039", "Al -0.010 1.685 -2.458", "Al 1.454 -0.851 -2.458", "Al -1.475 -0.851 -2.458", "Al -1.977 -1.141 2.394", "Al 2.274 1.313 2.362", "Al -0.010 -3.244 -2.356", "Al -2.814 1.614 -2.356", "Al 2.799 1.616 -2.375", "Al -0.536 -3.565 2.360", "Al -3.356 1.318 2.360", "Al 0.861 3.764 2.364", "Al 3.690 -1.136 2.364", "Al -0.554 -0.320 4.725", "Al 4.215 2.434 -0.052", "Al 2.296 -3.594 2.386", "Al -1.965 3.786 2.385", "Al -0.012 4.896 -0.040", "Al 4.235 -2.458 -0.040", "Al -1.417 4.092 -2.378", "Al 2.835 -3.273 -2.378", "Al 4.249 -0.838 -2.386"], "at_the_reference": ["Pb 0.000 0.000 0.000", "Al 1.464 2.537 -0.003", "Al 2.929 -0.001 -0.002", "Al -1.465 -2.537 -0.002", "Al 1.464 -2.538 -0.002", "Al -2.930 -0.001 -0.002", "Al -1.465 2.537 -0.002", "Al 1.470 0.849 2.417", "Al -1.471 0.848 2.418", "Al -0.001 -1.698 2.418", "Al -1.470 -0.848 -2.423", "Al 0.000 1.696 -2.424", "Al 1.468 -0.848 -2.424", "Al 2.809 -1.623 2.313", "Al -0.001 3.244 2.312", "Al -2.810 -1.623 2.313", "Al 2.809 1.622 -2.320", "Al -0.001 -3.245 -2.320", "Al -2.810 1.622 -2.320", "Al 4.236 2.446 -0.002", "Al -0.001 4.893 -0.002", "Al 4.237 -2.447 -0.002", "Al 2.845 3.271 2.326", "Al 1.409 -4.101 2.327", "Al -2.846 3.271 2.327", "Al -4.257 0.829 2.327", "Al 4.255 -0.829 -2.334", "Al -2.846 -3.271 -2.334", "Al -1.410 4.100 -2.335", "Al 2.845 -3.271 -2.334"]}, "run_times": ["r²SCAN relaxation of the perfect crystal, in the DFT code (1 atoms): 9 s on 8 vCPUs (AMD EPYC).", "r²SCAN single points of the perfect crystal, in the DFT code (10 atoms): 59 s on 8 vCPUs (AMD EPYC).", "r²SCAN relaxations and single points along a slip, in the DFT code, 2 runs (10 atoms): 62 to 598 s each on 16 vCPUs (AMD EPYC).", "a search of a guest's sites and forms on the learned potential PET-MAD (120 atoms): 42 s on 16 vCPUs (Intel Xeon).", "r²SCAN runs of the wide cell without a guest, in the DFT code, 2 runs (120 atoms): 200 to 230 s each on 16 vCPUs (AMD EPYC, AMD EPYC 9755).", "r²SCAN relaxation and single point of a guest at one site, in the DFT code, 5 runs (120 atoms): 559 to 1,887 s each on 16 vCPUs (AMD EPYC, AMD EPYC 9755, Intel Xeon, Intel Xeon 6975P-C).", "PBEsol search for the perfect crystal's volume, in the DFT code (1 atoms): 4 s on 8 vCPUs (AMD EPYC).", "PBEsol single points on r²SCAN's structures, in the DFT code, 3 runs (120 atoms): 385 to 438 s each on 16 vCPUs (Intel Xeon, Intel Xeon 6975P-C).", "RPBE search for the perfect crystal's volume, in the DFT code (1 atoms): 5 s on 8 vCPUs (AMD EPYC).", "RPBE single points on r²SCAN's structures, in the DFT code, 3 runs (120 atoms): 360 to 458 s each on 16 vCPUs (AMD EPYC 9755, Intel Xeon 6975P-C)."]}